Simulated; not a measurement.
{"formula": "Rb3AsS3", "space_group": "P2_13", "property": "orbital make-up of the electronic states", "method": {"name": "r²SCAN+rVV10, with Löwdin's projections of the states", "program": "our DFT code", "known_error": "In our tests on 61 crystals, our DFT code and VASP agreed within 0.05 eV on a centre and 1 point on a share nine times in ten, but another choice of orbitals often changes a share by 10 to 60% of itself, and typically moves a centre by 0.1 eV, or by 0.3 for an early metal's d and 0.7 for a metal's p."}, "notes": ["Our DFT code projects the states on free atoms' orbitals, made orthogonal by Löwdin's method, and our own script averages over energy, so counts and shares are approximate.", "A shell's centre is the mean energy of the middle 80% of its filled states, over all its element's atoms, and its marks are the means around their 10% and 90% points. Its count includes its share of the bonds, so a formally empty shell has one too.", "Energies are from the valence-band top, and states are counted down to −17 eV. A shell may have gaps between its marks, so its centre is a mean and needn't be a level. Weight in a distant band can pull a mark far out, and the centre too.", "The shares of the highest filled and the lowest empty state are means over any states that are degenerate with them. Those within 0.3 eV can differ, since a flatter band nearby can outweigh that state.", "The rest of the states lies in shells that aren't named, such as most elements' outer s, or in no orbital, as between the atoms. Most metals' empty p shells aren't projected on, so their neighbours' counts and shares take in part of that weight.", "These states are calculated without spin–orbit coupling, which would split Rb 4p.", "The remaining notes are on the crystal's structure and ground state.", "The gap in r²SCAN+rVV10 is typically 20 to 30% too narrow, by our tests."], "caution": "The crystal's structure or ground state is in some doubt; see the notes after the results.", "values": {"filled_shells": {"Rb 4p": {"electrons_per_atom": 6.0, "centre_eV": -10.38, "lower_mark_eV": -10.9, "upper_mark_eV": -10.0}, "As 4s": {"electrons_per_atom": 1.7, "centre_eV": -10.24, "lower_mark_eV": -13.8, "upper_mark_eV": -3.2}, "As 4p": {"electrons_per_atom": 2.9, "centre_eV": null, "lower_mark_eV": null, "upper_mark_eV": -1.2}, "S 3p": {"electrons_per_atom": 5.0, "centre_eV": -1.4, "lower_mark_eV": -4.1, "upper_mark_eV": -0.3}}, "shares_within_0.3_eV_of_the_valence_band_top_percent": {"S 3p": 72, "As 4p": 14, "As 4s": 8, "the rest": 6}, "shares_within_0.3_eV_of_the_conduction_band_bottom_percent": {"S 3p": 34, "As 4p": 27, "As 4s": 8, "the rest": 31}, "shares_of_the_highest_filled_state_percent": {"S 3p": 72, "As 4p": 15, "As 4s": 7, "the rest": 5}, "shares_of_the_lowest_empty_state_percent": {"S 3p": 37, "As 4p": 27, "As 4s": 9, "the rest": 27}}, "structure": {"cell": {"a": 9.683}, "sites": [["Rb", "4a", 0.0627, 0.0627, 0.0627], ["Rb", "4a", 0.3228, 0.3228, 0.3228], ["Rb", "4a", 0.5608, 0.5608, 0.5608], ["As", "4a", 0.7742, 0.7742, 0.7742], ["S", "12b", 0.0514, 0.7411, 0.1559]], "relaxed_in": "r²SCAN+rVV10", "starting_structure": "a guess, made by putting other elements into another crystal's structure, and relaxing or resizing it with learned potentials"}, "ground_state": {"method": "r²SCAN+rVV10", "program": "our DFT code", "energy_above_hull_meV_per_atom": 0, "magnetic_order": "none"}, "notes_on_the_results": {"notes": ["Part of As 4p lies far down, among the s bands, which pull its lower mark down to −11.6 eV, and can pull its centre too, which comes out at −4.00 eV, so neither is given as a value.", "The highest energy at which Rb 4p holds most of the states is −9.88 eV, and the next band begins 1.70 eV above that.", "The remaining notes are on the crystal's structure and ground state.", "Learned potentials relaxed some other structures of this formula and put them higher, and DFT didn't calculate them, so one may still be lower."]}, "run_times": {"this_property": ["Our DFT code, r²SCAN+rVV10 single point with density of states (28 atoms, 3×3×3 k-mesh, 6×6×6 k-mesh for the density of states): 2.6 min on 16 vCPUs (Intel Xeon)."]}}